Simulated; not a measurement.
{"formula": "Cs3NaOs2O9", "space_group": "P6_3/mmc", "property": "magnetic ground state among collinear orders", "method": {"name": "r²SCAN", "program": "dft", "known_error": "On insulators without a U in our tests, it told rightly whether a magnet has a net moment or is an antiferromagnet in 124 of 135, missed measured ordered moments by 0.4 μB on average, and gave an order to 9 of 22 that really have none. Its competing phases and elements may have used any of our builds. Put on one zero, their energies agreed within 0.13 meV per atom in nine of ten, but about one magnetic run in fifty ended in another state."}, "notes": ["The moments are spins alone, and a site's is that within a sphere whose radius is about 0.4 of its atom's shortest bond. That holds only a third to three quarters of a 4d or 5d ion's spin.", "A label such as O1 counts that element's sites, in the structure's order.", "The values with spin–orbit coupling rest on a further run, with no atom moved and the spins started along c. All the others leave it out.", "The ground state's band edges weren't searched for again with spin–orbit coupling, so its gap with that may be too wide. The ground state's two gaps alone don't show whether spin–orbit coupling has inverted the bands.", "The magnetic orders were compared without spin–orbit coupling, which is strong on Os, and can change which is lowest."], "caution": "Some of these results are doubtful; see the notes after them.", "structure": {"cell": {"a": 6.352, "c": 14.644}, "sites": [["Cs", "2b", 0, 0, 0.25], ["Cs", "4f", "1/3", "2/3", 0.1018], ["Na", "2a", 0, 0, 0], ["Os", "4f", "1/3", "2/3", 0.652], ["O", "6h", 0.5397, 0.0794, 0.25], ["O", "12k", 0.1908, 0.3816, 0.5925]], "relaxed_in": "r²SCAN", "starting_structure": "a guess, made by putting other elements into another crystal's structure, and relaxing or resizing it with learned potentials"}, "values": {"magnetic_order": "antiferromagnetic", "kind_of_order_is_decided_in_this_method": true, "net_moment_μB_per_formula_unit": 0.0, "site_moments_μB": {"Os": [0.34, -0.34], "O1": [0.03, -0.03], "O2": [0.12, -0.12]}, "with_spin_orbit": {"sizes_of_spin_moments_μB": {"Os": 0.32}}, "without_it_on_the_same_k_points": {"sizes_of_spin_moments_μB": {"Os": 0.34}}, "list_of_orders": [{"order": "the ground state's order (spins opposed in none of the Os–Os pairs at 2.87 Å and 2/3 at 5.77 Å)", "energy_meV_per_magnetic_atom": -1.9}, {"order": "spins opposed in none of the Os–Os pairs at 2.87 Å and 1/3 at 5.77 Å", "energy_meV_per_magnetic_atom": -1.6}, {"order": "spins opposed in none of the Os–Os pairs at 2.87 Å and all at 5.77 Å", "energy_meV_per_magnetic_atom": -0.8}, {"order": "parallel spins", "energy_meV_per_magnetic_atom": 0}, {"order": "spins opposed in all of the Os–Os pairs at 2.87 Å and none at 5.77 Å (0.2 μB on Os)", "energy_meV_per_magnetic_atom": 134}]}, "ground_state": {"method": "r²SCAN", "program": "dft", "energy_above_hull_meV_per_atom": 0}, "notes_on_the_results": {"notes": ["By their coarse meshes of k-points, the list's energies can be several meV off.", "Spins are parallel out to 2.87 Å, and opposed in 2/3 of the Os–Os pairs at 5.77 Å and in 2/3 at 6.35 Å. The spins form alternating (110) layers, 3.2 Å apart.", "This is the lowest state found from ten collinear starts. The list's distances and energies, per Os, are from rougher runs with fewer k-points, on the structure relaxed from parallel spins. With the full k-points, and relaxed only where that promised a gain, this state lies 1.8 meV per Os below parallel spins. Relaxing this order promised next to no gain, so its structure is the one to which the parallel start relaxed. The list leaves out the state without moments, which lies at +138.", "Without a U, the gap in r²SCAN of a compound with moments on an open d shell can be several times too narrow."]}}